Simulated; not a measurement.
{"series": "Selective deposition: Ru(dmpd)₂ [bis(2,4-dimethylpentadienyl)ruthenium] on a layer of Hacac [acetylacetone (enol)] on each surface", "what_changes": "the surface", "about": "These values are gathered from the members' own records, and the series may have further members that aren't given here. A pair of members is compared in the methods that have both. The methods disagree on it if two put it in opposite orders, each by more than any stated margin, and it's otherwise too close to tell if one is within that margin. Signs are counted likewise. A percentage is null where the mean size is within the margin. Agreement between methods doesn't show that they're right.", "quantities": [{"quantity": "the whole precursor's adsorption energy on the full layer, in eV", "methods_and_checks": ["Plane-wave PAW DFT on slabs in the DFT code. Learned potentials proposed the structures, r²SCAN+rVV10 converged them, and any other method is a single point on those. Energies have no zero-point terms. Each member has the fastest of its searched reactions, by transition-state theory at 250 °C and 10 Pa, so the sort can change along the series. A product can fall back until its by-product leaves, or until a further step uses it up, which is assumed to take a second. An H atom that splits off an arriving molecule on a metal is assumed not to return. The layer is one packing in a small periodic cell, on an ideal slab, and a missing molecule repeats in every cell. A real layer has a range of gaps, and boundaries and dirt, and can spread aside to make room. A co-reactant can also change it, as by hydrolysing a silane's remaining ligands. So these numbers don't say whether a real film grows. No barrier in a layer has been checked against a measurement. Forty cases on layers were searched again, from another seed and with twice the effort. In r²SCAN+rVV10, 76 bound states moved by 0.06 eV on average (5% of the binding), and three were lower by 0.2 to 0.9 eV. 126 reactions' tops moved by 0.15 eV (13% of their mean distance from the gas's level): 12 were lower by 0.2 to 1.3 eV, and 14 higher by 0.2 to 1.0. So the fastest rate at 250 °C moved over a hundredfold on 17 of 75 faces. Both searches share their potentials and their rules for sites, and can miss the same path. These are calculated steps on ideal slabs, and no forecast of whether or where a film grows, even where the methods agree. A rule that we built on such steps called 22 of 50 published cases of selective deposition rightly (44%), where always saying “no selectivity” gets 25."], "members": [{"member": "amorphous Si₃N₄ with 4.3 NH₂ and 4.3 NH per nm²", "r²SCAN+rVV10": -0.69, "rev-vdW-DF2": -0.61, "optB88-vdW": -0.91, "HSE06-D3(BJ)": -0.71, "ωB97M-V": -0.8}, {"member": "bare Ru(0001)", "r²SCAN+rVV10": -0.85, "rev-vdW-DF2": -0.72, "optB88-vdW": -1.01}], "agreement": {"margin": 0.1, "all methods": {"on_each_member's_sign": {"agree": 2, "disagree": 0}, "on_each_pair's_order": {"agree": 0, "disagree": 0, "too_close_to_tell": 1}}, "rev-vdW-DF2 against r²SCAN+rVV10": {"on_each_member's_sign": {"agree": 2, "disagree": 0}, "on_each_pair's_order": {"agree": 1, "disagree": 0}, "mean_difference": 0.105, "mean_absolute_difference_as_percent_of_the_mean_size": 13.6, "mean_absolute_difference_in_changes_between_members_as_percent_of_their_mean_size": 31.3}, "optB88-vdW against r²SCAN+rVV10": {"on_each_member's_sign": {"agree": 2, "disagree": 0}, "on_each_pair's_order": {"agree": 0, "disagree": 0, "too_close_to_tell": 1}, "mean_difference": -0.19, "mean_absolute_difference_as_percent_of_the_mean_size": 24.7, "mean_absolute_difference_in_changes_between_members_as_percent_of_their_mean_size": 37.5}}}, {"quantity": "the energy of the fastest reaction's top on the full layer, from the reactants, in eV", "methods_and_checks": ["Plane-wave PAW DFT on slabs in the DFT code. Learned potentials proposed the structures, r²SCAN+rVV10 converged them, and any other method is a single point on those. Energies have no zero-point terms. Each member has the fastest of its searched reactions, by transition-state theory at 250 °C and 10 Pa, so the sort can change along the series. A product can fall back until its by-product leaves, or until a further step uses it up, which is assumed to take a second. An H atom that splits off an arriving molecule on a metal is assumed not to return. The layer is one packing in a small periodic cell, on an ideal slab, and a missing molecule repeats in every cell. A real layer has a range of gaps, and boundaries and dirt, and can spread aside to make room. A co-reactant can also change it, as by hydrolysing a silane's remaining ligands. So these numbers don't say whether a real film grows. No barrier in a layer has been checked against a measurement. Forty cases on layers were searched again, from another seed and with twice the effort. In r²SCAN+rVV10, 76 bound states moved by 0.06 eV on average (5% of the binding), and three were lower by 0.2 to 0.9 eV. 126 reactions' tops moved by 0.15 eV (13% of their mean distance from the gas's level): 12 were lower by 0.2 to 1.3 eV, and 14 higher by 0.2 to 1.0. So the fastest rate at 250 °C moved over a hundredfold on 17 of 75 faces. Both searches share their potentials and their rules for sites, and can miss the same path. These are calculated steps on ideal slabs, and no forecast of whether or where a film grows, even where the methods agree. A rule that we built on such steps called 22 of 50 published cases of selective deposition rightly (44%), where always saying “no selectivity” gets 25."], "members": [{"member": "amorphous Si₃N₄ with 4.3 NH₂ and 4.3 NH per nm²", "note": "[C₅H₇O₂]* + Ru(dmpd)₂ → dmpd* + [C₅H₇O₂]Ru(dmpd), where the inhibitor's group is in square brackets. Its top is a constrained structure, and no saddle.", "r²SCAN+rVV10": 7.14, "rev-vdW-DF2": 7.21, "optB88-vdW": 6.89, "HSE06-D3(BJ)": 7.47, "ωB97M-V": 7.14}, {"member": "bare Ru(0001)", "note": "Ru(dmpd)₂ → C₁₄H₂₁Ru* + H*, by C–H scission. Somewhere on its path inhibitors have moved across the face, with no barrier calculated for that.", "r²SCAN+rVV10": 0.62, "rev-vdW-DF2": 0.64, "optB88-vdW": 0.3}], "agreement": {"margin": 0.1, "all methods": {"on_each_member's_sign": {"agree": 2, "disagree": 0}, "on_each_pair's_order": {"agree": 1, "disagree": 0}}, "rev-vdW-DF2 against r²SCAN+rVV10": {"on_each_member's_sign": {"agree": 2, "disagree": 0}, "on_each_pair's_order": {"agree": 1, "disagree": 0}, "mean_difference": 0.045, "mean_absolute_difference_as_percent_of_the_mean_size": 1.2, "mean_absolute_difference_in_changes_between_members_as_percent_of_their_mean_size": 0.8}, "optB88-vdW against r²SCAN+rVV10": {"on_each_member's_sign": {"agree": 2, "disagree": 0}, "on_each_pair's_order": {"agree": 1, "disagree": 0}, "mean_difference": -0.285, "mean_absolute_difference_as_percent_of_the_mean_size": 7.3, "mean_absolute_difference_in_changes_between_members_as_percent_of_their_mean_size": 1.1}}}, {"quantity": "the whole precursor's adsorption energy on the layer with one molecule missing, in eV", "methods_and_checks": ["Plane-wave PAW DFT on slabs in the DFT code. Learned potentials proposed the structures, r²SCAN+rVV10 converged them, and any other method is a single point on those. Energies have no zero-point terms. Each member has the fastest of its searched reactions, by transition-state theory at 250 °C and 10 Pa, so the sort can change along the series. A product can fall back until its by-product leaves, or until a further step uses it up, which is assumed to take a second. An H atom that splits off an arriving molecule on a metal is assumed not to return. The layer is one packing in a small periodic cell, on an ideal slab, and a missing molecule repeats in every cell. A real layer has a range of gaps, and boundaries and dirt, and can spread aside to make room. A co-reactant can also change it, as by hydrolysing a silane's remaining ligands. So these numbers don't say whether a real film grows. No barrier in a layer has been checked against a measurement. Forty cases on layers were searched again, from another seed and with twice the effort. In r²SCAN+rVV10, 76 bound states moved by 0.06 eV on average (5% of the binding), and three were lower by 0.2 to 0.9 eV. 126 reactions' tops moved by 0.15 eV (13% of their mean distance from the gas's level): 12 were lower by 0.2 to 1.3 eV, and 14 higher by 0.2 to 1.0. So the fastest rate at 250 °C moved over a hundredfold on 17 of 75 faces. Both searches share their potentials and their rules for sites, and can miss the same path. These are calculated steps on ideal slabs, and no forecast of whether or where a film grows, even where the methods agree. A rule that we built on such steps called 22 of 50 published cases of selective deposition rightly (44%), where always saying “no selectivity” gets 25."], "members": [{"member": "amorphous Si₃N₄ with 4.3 NH₂ and 4.3 NH per nm²", "r²SCAN+rVV10": -0.86, "rev-vdW-DF2": -0.8, "optB88-vdW": -1.18, "HSE06-D3(BJ)": -0.81, "ωB97M-V": -0.97}, {"member": "bare Ru(0001)", "r²SCAN+rVV10": -1.09, "rev-vdW-DF2": -0.89, "optB88-vdW": -1.2}], "agreement": {"margin": 0.1, "all methods": {"on_each_member's_sign": {"agree": 2, "disagree": 0}, "on_each_pair's_order": {"agree": 0, "disagree": 0, "too_close_to_tell": 1}}, "rev-vdW-DF2 against r²SCAN+rVV10": {"on_each_member's_sign": {"agree": 2, "disagree": 0}, "on_each_pair's_order": {"agree": 0, "disagree": 0, "too_close_to_tell": 1}, "mean_difference": 0.13, "mean_absolute_difference_as_percent_of_the_mean_size": 13.3, "mean_absolute_difference_in_changes_between_members_as_percent_of_their_mean_size": 60.9}, "optB88-vdW against r²SCAN+rVV10": {"on_each_member's_sign": {"agree": 2, "disagree": 0}, "on_each_pair's_order": {"agree": 0, "disagree": 0, "too_close_to_tell": 1}, "mean_difference": -0.215, "mean_absolute_difference_as_percent_of_the_mean_size": 22.1, "mean_absolute_difference_in_changes_between_members_as_percent_of_their_mean_size": 91.3}}}, {"quantity": "the energy of the fastest reaction's top on the layer with one molecule missing, from the reactants, in eV", "methods_and_checks": ["Plane-wave PAW DFT on slabs in the DFT code. Learned potentials proposed the structures, r²SCAN+rVV10 converged them, and any other method is a single point on those. Energies have no zero-point terms. Each member has the fastest of its searched reactions, by transition-state theory at 250 °C and 10 Pa, so the sort can change along the series. A product can fall back until its by-product leaves, or until a further step uses it up, which is assumed to take a second. An H atom that splits off an arriving molecule on a metal is assumed not to return. The layer is one packing in a small periodic cell, on an ideal slab, and a missing molecule repeats in every cell. A real layer has a range of gaps, and boundaries and dirt, and can spread aside to make room. A co-reactant can also change it, as by hydrolysing a silane's remaining ligands. So these numbers don't say whether a real film grows. No barrier in a layer has been checked against a measurement. Forty cases on layers were searched again, from another seed and with twice the effort. In r²SCAN+rVV10, 76 bound states moved by 0.06 eV on average (5% of the binding), and three were lower by 0.2 to 0.9 eV. 126 reactions' tops moved by 0.15 eV (13% of their mean distance from the gas's level): 12 were lower by 0.2 to 1.3 eV, and 14 higher by 0.2 to 1.0. So the fastest rate at 250 °C moved over a hundredfold on 17 of 75 faces. Both searches share their potentials and their rules for sites, and can miss the same path. These are calculated steps on ideal slabs, and no forecast of whether or where a film grows, even where the methods agree. A rule that we built on such steps called 22 of 50 published cases of selective deposition rightly (44%), where always saying “no selectivity” gets 25."], "members": [{"member": "amorphous Si₃N₄ with 4.3 NH₂ and 4.3 NH per nm²", "note": "N–H* + Ru(dmpd)₂ → N–Ru(dmpd)* + Hdmpd. ", "rev-vdW-DF2": 1.95, "optB88-vdW": 1.52, "HSE06-D3(BJ)": 2.1, "ωB97M-V": 1.86}, {"member": "bare Ru(0001)", "note": "Ru(dmpd)₂ → C₁₄H₂₁Ru* + H*, by C–H scission.", "r²SCAN+rVV10": -0.26, "rev-vdW-DF2": 0.02, "optB88-vdW": -0.11}]}]}